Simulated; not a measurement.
{"material": "Pm-3n Nb₃Sn(111) on P-3m1 SrMg₂Sb₂(0001)", "family": "metals on semiconductors and insulators", "design": {"substrate": "SrMg2Sb2", "film": "Nb3Sn", "fit": 1}, "method": "One abrupt interface between two stoichiometric slabs in vacuum, at 0 K, with the film strained to the substrate. Indices are on the axes of each space group's standard setting. Each crystal was relaxed beforehand in r²SCAN+rVV10 in VASP. The learned potential PET-MAD ranked its faces and endings, and with D3 chose the arrangement, and but for magnetic metals and some other magnets set the film's thinning and inner displacements and each slab's far face, which DFT holds as they are. r²SCAN+rVV10 in our DFT code (PAW, 480 eV, dipole correction) relaxed up to 6 Å on each side of the interface, and the same atoms of each slab alone, for up to three pairs of endings. The values are those of the pair with the highest work of separation less the cost of its two cuts, which is the potential's less what the bare slabs gain in DFT. Band edges are those of the unstrained bulk crystals in HSE06, plus any spin–orbit shift from r²SCAN in VASP, lined up by the atoms' potentials in each slab's middle, and followed to the interface along any field there.", "check_against_measurements": {"summary": "The barriers were compared with published measurements on 249 pairs, whatever face was measured and with a pair's two barriers related by its measured gap, and were 0.45 eV off for electrons and 0.53 for holes (root mean square), with the largest misses on wide gaps. Their differences between two substrates under one metal beat predicting none, though for electrons only narrowly without the gaps of over 5 eV, but those between two metals on one substrate didn't: they were 0.44 eV off against 0.38, though 70% of those measured at 0.2 eV or more had the right sign. The works were compared with those of 62 pairs, mostly from liquid drops on ceramics or glass and then raised by 28% (the median by which the solid metals' calculated surface energies exceed their liquids' measured surface tensions), and were 0.76 J/m² too high on average, most of all on nitrides, SiC and diamond, and their differences were worse than predicting none (1.04 against 0.54 J/m²). The dipole is unchecked. Where two metals' barriers were calculated to differ by 0.65 eV or more, the measured difference was typically a third of that, so a ranking of metals is the calculation's, and may not hold in real contacts. The 25 electron barriers that were calculated at 0.6 eV or less, with 1.5 eV or more for holes, were 0.5 eV too low on average. About a fifth of the library was added after this comparison: most of its magnets, ordered alloys and semimetals, every crystal of over 24 atoms, and those with Pr, Nd or a noble gas. Eleven electron barriers with those metals, seven of them Cr's, were then 0.77 eV off, or 0.43 without Cr on BN, which was 2.2 eV too low. Three more were stopped unfinished.", "properties": {"electron barrier": {"bar": "missed, with an error in a change of substrate of 0.63 eV, against a bar of 0.40 and 1.31 for predicting no change", "least_change_taken_as_resolved": "0.65 eV"}, "hole barrier": {"bar": "missed, with an error in a change of substrate of 0.80 eV, against a bar of 0.40 and 1.71 for predicting no change", "least_change_taken_as_resolved": "0.8 eV"}}, "failed": {"a barrier's change between two metals on one substrate": "an error of 0.44 eV, against a bar of 0.40 and 0.38 for predicting no change", "work of separation": "an error in a change of 1.04 J/m², against a bar of 0.45 and 0.54 for predicting no change"}}, "known_limit": "Against measurements of liquid metals on crystals with a gap, this method's works of separation did worse than predicting no change. They are those of ideal, clean faces, and can be many times the measured ones, above all on diamond, SiC and nitrides.", "warnings": ["Nothing tests how far the two crystals would react in time, or whether this interface could be grown. Other faces, endings or oxygen contents can give very different values."], "caution": "Some of these results are doubtful; see the notes after them.", "substrate": {"formula": "SrMg2Sb2", "space_group": "P-3m1", "lattice_lengths_A": [4.714, 4.714, 7.824], "face": "(0001)", "cells_in_the_ending": 1, "outer_planes_before_relaxing": "Mg, Sb at 0.9 Å, Sr at 2.9 Å", "on_the_relaxed_bare_face": "each element's outermost atom lies at a depth of 0.0 Å for Mg, 0.6 Å for Sb and 2.7 Å for Sr", "hse06_gap_eV": 1.29, "r2scan_rvv10_gap_without_spin_orbit_coupling_eV": 1.3, "spin_orbit_coupling_included": true, "bare_ionisation_energy_eV": 4.08, "bare_electron_affinity_eV": 2.78}, "film": {"formula": "Nb3Sn", "space_group": "Pm-3n", "lattice_lengths_A": [5.291, 5.291, 5.291], "face": "(111)", "cells_in_the_ending": 1, "outer_planes_before_relaxing": "Nb₃, Sn at 0.8 Å, Nb₃ at 1.5 Å, Sn at 2.3 Å", "on_the_relaxed_bare_face": "each element's outermost atom lies at a depth of 0.0 Å for Nb and 0.5 Å for Sn", "note": "The lattice lengths are the unstrained crystal's, and the bare levels the strained film's.", "bare_work_function_eV": 3.72}, "fit": "3 cells of Nb₃Sn(111) on 7 of SrMg₂Sb₂(0001), with [11-2] along [5-4-10], in 134.7 Å² and 201 atoms; the film is strained by −3.8% and −3.8% in the plane and +4.0% along its normal", "values": {"electron_barrier_eV": 0.51, "hole_barrier_eV": 0.79, "work_of_separation_J_per_m2": 1.83, "shortest_distance_across_A": 2.81, "interface_dipole_eV": 0.43}, "standard_errors": {}, "definitions": {"electron_barrier_eV": "The substrate's conduction edge less the Fermi level.", "hole_barrier_eV": "The Fermi level less the substrate's valence edge.", "work_of_separation_J_per_m2": "The energy to part the interface into two relaxed slabs, with the film still strained.", "shortest_distance_across_A": "The shortest distance between an atom of the substrate and one of the film.", "interface_dipole_eV": "How far joining raises the film's levels against the substrate's, from where a common vacuum level puts them."}, "search": ["the learned potential PET-MAD, with D3's dispersion, relaxed 64 placings of 2 pairs of endings, and has a work of separation of 1.88 J/m² for this one", "SrMg₂Sb₂ ends, before relaxing and in one cell of its face, in Mg, Sb at 0.9 Å, Sr at 2.9 Å", "Nb₃Sn ends, before relaxing and in one cell of its face, in Nb₃, Sn at 0.8 Å, Nb₃ at 1.5 Å, Sn at 2.3 Å"], "other_endings": ["in the same DFT with Nb₃Sn ending in Sn, Nb₃ at 0.8 Å, Sn at 1.5 Å, Nb₃ at 2.3 Å, which ranks 0.41 J/m² behind: electron barrier 0.62 eV, hole barrier 0.67 eV, dipole +0.77 eV and work of separation 1.46 J/m², with a bare work function of 4.18 eV for Nb₃Sn and Sn–Mg nearest across (its joined cell's furthest atom, of Mg, moved 1.52 Å; less sure, for a rearranged joined cell)"], "bonding": "shortest distance across 2.81 Å (Nb–Mg, the film's atom first); contacts within 1.17 times their covalent radii and 0.7 Å of both atoms' shortest: Nb–Mg 21.5 per nm² at 2.81–3.51 Å, Sn–Mg 1.5 per nm² at 2.84–3.11 Å, Nb–Sb 11.1 per nm² at 2.91–3.51 Å", "structure": {"cell_A": [[-2.357, 12.246, 0.0], [-9.427, -8.164, 0.0], [0.0, 0.0, 48.0]], "symbols": "Mg Sb Sr Sb Mg Mg Sb Sr Sb Mg Mg Sb Sr Sb Mg Mg Sb Sr Sb Mg Mg Sb Sr Sb Mg Mg Sb Sr Sb Mg Mg Sb Sr Sb Mg Mg Sb Sr Sb Mg Mg Sb Sr Sb Mg Mg Sb Sr Sb Mg Mg Sb Sr Sb Mg Mg Sb Sr Sb Mg Mg Sb Sr Sb Mg Mg Sb Sr Sb Mg Mg Sb Sr Sb Mg Mg Sb Sr Sb Mg Mg Sb Sr Sb Mg Mg Sb Sr Sb Mg Mg Sb Sr Sb Mg Mg Sb Sr Sb Mg Mg Sb Sr Sb Mg Sn Nb Nb Nb Sn Nb Nb Nb Sn Nb Nb Nb Sn Nb Nb Nb Sn Nb Nb Nb Sn Nb Nb Nb Sn Nb Nb Nb Sn Nb Nb Nb Sn Nb Nb Nb Sn Nb Nb Nb Sn Nb Nb Nb Sn Nb Nb Nb Sn Nb Nb Nb Sn Nb Nb Nb Sn Nb Nb Nb Sn Nb Nb Nb Sn Nb Nb Nb Sn Nb Nb Nb Sn Nb Nb Nb Sn Nb Nb Nb Sn Nb Nb Nb Sn Nb Nb Nb Sn Nb Nb Nb Sn Nb Nb Nb", "substrate_atoms": 105, "positions_from_the_learned_potential_A": [[-4.72, -2.72, 6.65], [-7.07, -1.36, 7.21], [-7.07, -4.08, 9.32], [-4.71, -2.72, 11.31], [-7.07, -1.36, 12.2], [-4.71, -2.72, 14.21], [-7.07, -1.36, 15.1], [-7.07, -4.08, 17.12], [-4.71, -2.72, 19.13], [-7.07, -1.36, 20.03], [-4.71, -2.72, 22.03], [-7.07, -1.36, 22.93], [-6.92, -4.06, 24.93], [-4.59, -2.5, 27.44], [-7.11, -2.77, 28.52], [-7.07, 1.36, 6.65], [-9.43, 2.72, 7.21], [-9.42, 0.0, 9.32], [-7.07, 1.36, 11.31], [-9.43, 2.72, 12.2], [-7.07, 1.36, 14.21], [-9.43, 2.72, 15.1], [-9.43, -0.0, 17.12], [-7.07, 1.36, 19.13], [-9.43, 2.72, 20.03], [-7.07, 1.36, 22.03], [-9.43, 2.72, 22.93], [-9.52, 0.03, 25.05], [-7.24, 1.4, 27.14], [-9.74, 2.95, 28.07], [-2.36, 1.36, 6.65], [-4.72, 2.72, 7.21], [-4.71, 0.0, 9.32], [-2.36, 1.36, 11.31], [-4.71, 2.72, 12.2], [-2.36, 1.36, 14.21], [-4.71, 2.72, 15.1], [-4.71, -0.0, 17.12], [-2.36, 1.36, 19.13], [-4.71, 2.72, 20.03], [-2.36, 1.36, 22.03], [-4.71, 2.72, 22.93], [-4.87, -0.05, 25.05], [-2.55, 1.5, 26.64], [-4.66, 2.88, 28.26], [-4.72, 5.45, 6.65], [-7.07, 6.81, 7.21], [-7.07, 4.08, 9.32], [-4.71, 5.44, 11.31], [-7.07, 6.8, 12.2], [-4.71, 5.44, 14.21], [-7.07, 6.8, 15.1], [-7.07, 4.08, 17.12], [-4.71, 5.44, 19.13], [-7.07, 6.8, 20.03], [-4.71, 5.44, 22.03], [-7.07, 6.8, 22.93], [-7.07, 4.0, 24.82], [-4.54, 5.45, 26.57], [-6.79, 5.09, 28.03], [-9.43, 5.45, 6.65], [-9.43, -5.44, 7.21], [-9.42, -8.16, 9.32], [-9.43, 5.44, 11.31], [-9.43, -5.44, 12.2], [-9.43, 5.44, 14.21], [-9.43, -5.44, 15.1], [0.0, 0.0, 17.12], [-9.43, 5.44, 19.13], [-9.43, -5.44, 20.03], [-9.43, 5.44, 22.03], [-9.43, -5.44, 22.93], [-2.38, 12.23, 24.75], [-9.46, 5.38, 26.75], [-9.5, -5.47, 27.04], [-9.43, -2.72, 6.65], [-2.36, 6.81, 7.21], [-2.35, 4.08, 9.32], [-9.43, -2.72, 11.31], [-2.36, 6.8, 12.2], [-9.43, -2.72, 14.21], [-2.36, 6.8, 15.1], [-2.36, 4.08, 17.12], [-9.43, -2.72, 19.13], [-2.36, 6.8, 20.03], [-9.43, -2.72, 22.03], [-2.36, 6.8, 22.93], [-2.33, 4.11, 24.64], [-9.33, -2.74, 26.77], [-2.33, 4.66, 28.03], [-2.36, 9.53, 6.65], [-2.36, -1.36, 7.21], [-4.71, 8.17, 9.32], [-2.36, 9.52, 11.31], [-2.36, -1.36, 12.2], [-2.36, 9.52, 14.21], [-2.36, -1.36, 15.1], [-4.71, 8.16, 17.12], [-2.36, 9.52, 19.13], [-2.36, -1.36, 20.03], [-2.36, 9.52, 22.03], [-2.36, -1.36, 22.93], [-4.72, 8.31, 25.17], [-2.42, 9.03, 27.72], [-1.01, -0.48, 28.14], [-5.15, 7.9, 41.35], [-5.53, 5.04, 40.42], [-7.19, -4.6, 40.42], [-5.09, -2.59, 40.43], [-8.29, 5.18, 39.74], [-4.04, 6.52, 38.96], [-4.5, 9.55, 38.96], [-6.91, 7.63, 38.96], [-6.72, -2.99, 38.07], [-7.1, -5.75, 37.39], [-8.85, 3.51, 37.39], [-6.57, 5.53, 37.39], [-5.15, 7.9, 36.57], [-5.57, -4.31, 35.78], [-10.86, 4.11, 35.78], [-3.74, 10.29, 35.78], [-8.29, 5.18, 34.99], [-3.94, -3.02, 34.17], [-5.72, 6.24, 34.18], [-3.44, 8.22, 34.18], [-6.73, -2.95, 33.42], [-7.11, 3.83, 32.66], [-7.71, 6.9, 32.66], [-10.04, 4.83, 32.67], [-5.15, 7.89, 31.8], [-5.48, 5.11, 30.93], [-7.32, -4.6, 31.09], [-5.02, -2.64, 30.93], [-8.27, 5.18, 30.44], [-4.2, 6.76, 29.28], [-4.79, 9.47, 29.39], [-6.97, 7.59, 29.48], [-7.51, 1.1, 41.35], [-7.89, -1.77, 40.42], [-2.48, 9.01, 40.42], [-9.8, 2.86, 40.43], [-10.65, -1.63, 39.74], [-6.4, -0.29, 38.96], [-6.86, 2.75, 38.96], [-9.27, 0.83, 38.96], [-11.44, 2.46, 38.07], [-2.39, 7.86, 37.39], [-1.78, 4.87, 37.39], [-8.93, -1.28, 37.39], [-7.51, 1.09, 36.57], [-10.29, 1.13, 35.78], [-3.79, 5.47, 35.78], [-6.09, 3.49, 35.78], [-10.65, -1.63, 34.99], [-8.68, 2.43, 34.22], [-8.1, -0.58, 34.22], [-5.77, 1.42, 34.22], [-11.45, 2.43, 33.42], [-9.52, -2.94, 32.61], [-10.13, 0.03, 32.58], [-2.99, 6.18, 32.61], [-7.53, 1.05, 31.95], [-7.89, -1.6, 31.07], [-2.61, 9.04, 30.87], [-9.7, 2.7, 31.07], [-1.37, 6.55, 30.26], [-6.2, -0.05, 29.49], [-7.18, 2.67, 29.71], [-9.07, 0.5, 29.45], [-9.87, -5.7, 41.35], [-0.81, -0.4, 40.42], [-4.84, 2.2, 40.42], [-2.73, 4.22, 40.43], [-3.58, -0.27, 39.74], [-8.76, -7.09, 38.96], [-9.22, -4.05, 38.96], [-2.2, 2.19, 38.96], [-4.36, 3.82, 38.07], [-4.75, 1.05, 37.39], [-4.14, -1.93, 37.39], [-1.86, 0.08, 37.39], [-9.87, -5.71, 36.57], [-3.22, 2.49, 35.78], [-6.15, -1.33, 35.78], [-8.45, -3.32, 35.78], [-3.58, -0.26, 34.99], [-1.6, 3.8, 34.21], [-1.01, 0.78, 34.2], [-8.12, -5.36, 34.22], [-4.36, 3.8, 33.42], [-2.4, -1.61, 32.57], [-2.99, 1.4, 32.6], [-5.27, -0.61, 32.59], [-9.86, -5.7, 31.91], [-0.69, -0.25, 31.06], [-4.99, 2.1, 31.1], [-2.68, 4.06, 30.98], [-3.47, -0.24, 30.23], [-8.51, -6.72, 29.52], [-9.46, -4.0, 29.61], [-1.88, 1.99, 29.44]], "relaxed_positions_A": [[-4.72, -2.72, 6.65], [-7.07, -1.36, 7.21], [-7.07, -4.08, 9.32], [-4.71, -2.72, 11.31], [-7.07, -1.36, 12.2], [-4.71, -2.72, 14.21], [-7.07, -1.36, 15.1], [-7.07, -4.08, 17.12], [-4.71, -2.72, 19.13], [-7.07, -1.36, 20.03], [-4.71, -2.72, 22.03], [-7.07, -1.36, 22.93], [-6.95, -4.06, 24.92], [-4.61, -2.43, 27.54], [-7.12, -2.81, 28.58], [-7.07, 1.36, 6.65], [-9.43, 2.72, 7.21], [-9.42, 0.0, 9.32], [-7.07, 1.36, 11.31], [-9.43, 2.72, 12.2], [-7.07, 1.36, 14.21], [-9.43, 2.72, 15.1], [-9.43, 0.0, 17.12], [-7.07, 1.36, 19.13], [-9.43, 2.72, 20.03], [-7.07, 1.36, 22.03], [-9.43, 2.72, 22.93], [-9.53, 0.0, 25.08], [-7.27, 1.37, 27.19], [-9.72, 2.95, 28.08], [-2.36, 1.36, 6.65], [-4.72, 2.72, 7.21], [-4.71, 0.0, 9.32], [-2.36, 1.36, 11.31], [-4.71, 2.72, 12.2], [-2.36, 1.36, 14.21], [-4.71, 2.72, 15.1], [-4.71, 0.0, 17.12], [-2.36, 1.36, 19.13], [-4.71, 2.72, 20.03], [-2.36, 1.36, 22.03], [-4.71, 2.72, 22.93], [-4.88, -0.03, 25.07], [-2.51, 1.46, 26.66], [-4.66, 2.82, 28.27], [-4.72, 5.45, 6.65], [-7.07, 6.81, 7.21], [-7.07, 4.08, 9.32], [-4.71, 5.44, 11.31], [-7.07, 6.8, 12.2], [-4.71, 5.44, 14.21], [-7.07, 6.8, 15.1], [-7.07, 4.08, 17.12], [-4.71, 5.44, 19.13], [-7.07, 6.8, 20.03], [-4.71, 5.44, 22.03], [-7.07, 6.8, 22.93], [-7.07, 4.01, 24.86], [-4.52, 5.47, 26.64], [-6.8, 5.08, 28.05], [-9.43, 5.45, 6.65], [-9.43, -5.44, 7.21], [-9.42, -8.16, 9.32], [-9.43, 5.44, 11.31], [-9.43, -5.44, 12.2], [-9.43, 5.44, 14.21], [-9.43, -5.44, 15.1], [0.0, 0.0, 17.12], [-9.43, 5.44, 19.13], [-9.43, -5.44, 20.03], [-9.43, 5.44, 22.03], [-9.43, -5.44, 22.93], [-2.37, 12.26, 24.74], [-9.46, 5.39, 26.77], [-9.5, -5.48, 27.04], [-9.43, -2.72, 6.65], [-2.36, 6.81, 7.21], [-2.35, 4.08, 9.32], [-9.43, -2.72, 11.31], [-2.36, 6.8, 12.2], [-9.43, -2.72, 14.21], [-2.36, 6.8, 15.1], [-2.36, 4.08, 17.12], [-9.43, -2.72, 19.13], [-2.36, 6.8, 20.03], [-9.43, -2.72, 22.03], [-2.36, 6.8, 22.93], [-2.33, 4.11, 24.66], [-9.34, -2.77, 26.8], [-2.33, 4.65, 28.06], [-2.36, 9.53, 6.65], [-2.36, -1.36, 7.21], [-4.71, 8.17, 9.32], [-2.36, 9.52, 11.31], [-2.36, -1.36, 12.2], [-2.36, 9.52, 14.21], [-2.36, -1.36, 15.1], [-4.71, 8.16, 17.12], [-2.36, 9.52, 19.13], [-2.36, -1.36, 20.03], [-2.36, 9.52, 22.03], [-2.36, -1.36, 22.93], [-4.73, 8.33, 25.23], [-2.4, 8.99, 27.76], [-0.97, -0.52, 28.17], [-5.14, 7.91, 41.42], [-5.52, 5.05, 40.5], [-7.18, -4.59, 40.5], [-5.08, -2.58, 40.5], [-8.28, 5.18, 39.81], [-4.03, 6.52, 39.04], [-4.49, 9.56, 39.04], [-6.9, 7.64, 39.04], [-6.71, -2.98, 38.14], [-7.09, -5.74, 37.46], [-8.84, 3.52, 37.46], [-6.56, 5.54, 37.46], [-5.14, 7.91, 36.64], [-5.56, -4.31, 35.85], [-10.85, 4.12, 35.85], [-3.72, 10.3, 35.86], [-8.28, 5.19, 35.06], [-3.92, -3.01, 34.25], [-5.72, 6.25, 34.25], [-3.44, 8.23, 34.24], [-6.72, -2.94, 33.47], [-7.12, 3.84, 32.7], [-7.7, 6.91, 32.71], [-10.01, 4.84, 32.72], [-5.14, 7.89, 31.85], [-5.46, 5.12, 30.96], [-7.33, -4.59, 31.14], [-5.04, -2.65, 30.97], [-8.27, 5.23, 30.48], [-4.09, 6.81, 29.31], [-4.8, 9.51, 29.46], [-6.89, 7.57, 29.53], [-7.5, 1.11, 41.42], [-7.87, -1.76, 40.5], [-2.47, 9.01, 40.5], [-9.79, 2.86, 40.5], [-10.64, -1.62, 39.81], [-6.39, -0.28, 39.04], [-6.85, 2.76, 39.04], [-9.26, 0.83, 39.04], [-11.42, 2.47, 38.14], [-2.38, 7.87, 37.46], [-1.77, 4.88, 37.46], [-8.92, -1.27, 37.46], [-7.5, 1.1, 36.64], [-10.28, 1.14, 35.85], [-3.78, 5.48, 35.85], [-6.08, 3.49, 35.86], [-10.64, -1.62, 35.06], [-8.66, 2.44, 34.3], [-8.1, -0.55, 34.3], [-5.75, 1.42, 34.28], [-11.42, 2.44, 33.47], [-9.53, -2.94, 32.66], [-10.1, 0.02, 32.64], [-2.96, 6.21, 32.68], [-7.53, 1.07, 32.0], [-7.9, -1.59, 31.11], [-2.59, 9.05, 30.93], [-9.69, 2.75, 31.09], [-1.34, 6.54, 30.33], [-6.23, -0.04, 29.55], [-7.18, 2.71, 29.77], [-9.06, 0.49, 29.5], [-9.86, -5.69, 41.42], [-0.8, -0.4, 40.5], [-4.82, 2.21, 40.5], [-2.72, 4.22, 40.5], [-3.57, -0.26, 39.81], [-8.74, -7.08, 39.04], [-9.21, -4.04, 39.04], [-2.19, 2.19, 39.04], [-4.35, 3.83, 38.14], [-4.74, 1.06, 37.46], [-4.13, -1.92, 37.46], [-1.85, 0.09, 37.46], [-9.85, -5.7, 36.64], [-3.21, 2.5, 35.85], [-6.14, -1.32, 35.85], [-8.44, -3.31, 35.86], [-3.57, -0.26, 35.06], [-1.59, 3.81, 34.28], [-1.01, 0.78, 34.28], [-8.11, -5.37, 34.28], [-4.36, 3.82, 33.47], [-2.41, -1.61, 32.64], [-2.99, 1.39, 32.68], [-5.28, -0.59, 32.65], [-9.86, -5.71, 31.98], [-0.7, -0.28, 31.12], [-5.0, 2.13, 31.14], [-2.68, 4.08, 31.03], [-3.5, -0.22, 30.31], [-8.5, -6.68, 29.54], [-9.49, -4.04, 29.64], [-1.84, 1.94, 29.47]], "largest_force_eV_per_A": 0.034}, "notes_on_the_results": {"warnings": ["The joined cell has rearranged, moving an atom of Mg in SrMg₂Sb₂ by 2.2 Å, and another search could end elsewhere.", "The crystals have begun to react or mix, and the values include that. These atoms have lost at least half of their shortest bonds to their own crystal, and are bonded to the other: 1 Sb of SrMg₂Sb₂ (from Mg to Nb)."]}, "run_times": ["structure search with the learned potential PET-MAD and D3 (201 atoms): 507 s on 16 vCPUs (AMD EPYC).", "r²SCAN+rVV10 potentials and edges of a bulk crystal in our DFT code (5 atoms): 6 s on 16 vCPUs (AMD EPYC).", "HSE06 band edges of a bulk crystal in our DFT code (5 atoms): 12 s on 16 vCPUs (AMD EPYC).", "r²SCAN+rVV10 relaxation of a slab in our DFT code, 5 runs (96 to 201 atoms): 148 to 2,125 s each on 16 vCPUs (AMD EPYC, Intel Xeon).", "r²SCAN+rVV10 single point of a slab in our DFT code, 2 runs (201 atoms): 611 to 616 s each on 60 vCPUs (Intel Xeon).", "r²SCAN+rVV10 single point of a slab in our DFT code, 3 runs (96 to 105 atoms): 159 to 461 s each on 16 vCPUs (AMD EPYC)."]}